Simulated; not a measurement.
{"series": "Paramagnetic pairs with an interstitial Li in silicon, at the charge +1", "what_changes": "its partner (a small v is a vacancy)", "about": "These values are gathered from the members' own records, and the series may have further members that aren't given here. A pair of members is compared in the methods that have both. The methods disagree on it if two put it in opposite orders, each by more than any stated margin, and it's otherwise too close to tell if one is within that margin. Signs are counted likewise. A percentage is null where the mean size is within the margin. Agreement between methods doesn't show that they're right.", "quantities": [{"quantity": "the principal hyperfine coupling of ²⁹Si, for the shell and along the axis where it's largest in HSE06, in MHz", "methods_and_checks": ["These are calculated by DFT in VASP, in HSE06, a dielectric-dependent PBE0, r²SCAN and PBEsol, all at HSE06's static structure, with no spin–orbit coupling. Even in the hybrids, a small isotropic part can be off by tens of per cent or more for that reason, as each record's tests on radicals show. Each cell has one k-point. For the same spin density a coupling goes as 1/S. Against measured couplings, HSE06's median error in size was 7% for nuclei other than transition-metal guests' own, which passed our check, and 39% for those, which missed it: d³ and d⁵ ions were too small, and the d⁷ and d⁸ ions of Co, Ni and Cu too large."], "members": [{"member": "Au_Si, S = 3/2", "note": "another state is close. In PBEsol this coupling differs between the one k-point and a mesh by 11% of the larger.", "HSE06": -50.8, "DD-PBE0": -44.0, "r²SCAN": -50.6, "PBEsol": -38.3}, {"member": "v_Si, S = 1", "note": "another state is close", "HSE06": -93.4, "DD-PBE0": -77.2, "r²SCAN": -99.7, "PBEsol": -66.2}], "agreement": {"margin": 1.0, "all methods": {"on_each_member's_sign": {"agree": 2, "disagree": 0}, "on_each_pair's_order": {"agree": 1, "disagree": 0}}, "DD-PBE0 against HSE06": {"on_each_member's_sign": {"agree": 2, "disagree": 0}, "on_each_pair's_order": {"agree": 1, "disagree": 0}, "mean_difference": 11.5, "mean_absolute_difference_as_percent_of_the_mean_size": 16.0, "mean_absolute_difference_in_changes_between_members_as_percent_of_their_mean_size": 22.1}, "r²SCAN against HSE06": {"on_each_member's_sign": {"agree": 2, "disagree": 0}, "on_each_pair's_order": {"agree": 1, "disagree": 0}, "mean_difference": -3.05, "mean_absolute_difference_as_percent_of_the_mean_size": 4.5, "mean_absolute_difference_in_changes_between_members_as_percent_of_their_mean_size": 15.3}, "PBEsol against HSE06": {"on_each_member's_sign": {"agree": 2, "disagree": 0}, "on_each_pair's_order": {"agree": 1, "disagree": 0}, "mean_difference": 19.9, "mean_absolute_difference_as_percent_of_the_mean_size": 27.5, "mean_absolute_difference_in_changes_between_members_as_percent_of_their_mean_size": 34.5}}}]}